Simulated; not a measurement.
{"material": "P4mm PbTiO₃(100) on Pnnm FeP₂(101)", "family": "junctions of semiconductors and insulators", "design": {"substrate": "FeP2", "film": "PbTiO3", "fit": 1}, "method": "One abrupt interface between two stoichiometric slabs in vacuum, at 0 K, with the film strained to the substrate. Indices are on the axes of each space group's standard setting. Each crystal was relaxed beforehand in r²SCAN+rVV10 in VASP. The learned potential PET-MAD ranked its faces and endings, and with D3 chose the arrangement, and but for magnetic metals and some other magnets set the film's thinning and inner displacements and each slab's far face, which DFT holds as they are. r²SCAN+rVV10 in our DFT code (PAW, 480 eV, dipole correction) relaxed up to 6 Å on each side of the interface, and the same atoms of each slab alone, for up to three pairs of endings. The values are those of the pair with the highest work of separation less the cost of its two cuts, which is the potential's less what the bare slabs gain in DFT. Band edges are those of the unstrained bulk crystals in HSE06, plus any spin–orbit shift from r²SCAN in VASP, lined up by the atoms' potentials in each slab's middle, and followed to the interface along any field there.", "check_against_measurements": {"summary": "The valence offsets were compared with published measurements on 103 pairs, whatever face was measured, and the conduction offsets on 40, many of them derived from measured gaps. They were 0.91 and 0.93 eV off (root mean square). Half of the valence offsets were within 0.38 eV, but 19 missed by over 1 eV, and the worst by 3.9 eV. Sorted afterwards, those with a face that is said to be made neutral by a partly filled plane, or with a warning of a field, did no better than predicting no change, and those with a gap of over 6 eV were about 1.2 eV off. The work and the dipole are unchecked. About a fifth of the library was added after this comparison: most of its magnets, ordered alloys and semimetals, every crystal of over 24 atoms, and those with Pr, Nd or a noble gas.", "properties": {"valence offset": {"bar": "missed, with a mean error in a change of 0.92 eV, against a bar of 0.35 and 1.76 for predicting no change", "least_change_taken_as_resolved": "0.95 eV"}, "conduction offset": {"bar": "missed, with a mean error in a change of 0.70 eV, against a bar of 0.35 and 1.42 for predicting no change", "least_change_taken_as_resolved": "0.95 eV"}}}, "warnings": ["Nothing tests how far the two crystals would react in time, or whether this interface could be grown. Other faces, endings or oxygen contents can give very different values."], "caution": "Some of these results are doubtful; see the notes after them.", "substrate": {"formula": "FeP2", "space_group": "Pnnm", "lattice_lengths_A": [4.918, 5.621, 2.711], "face": "(101)", "cells_in_the_ending": 1, "outer_planes_before_relaxing": "P₂, Fe₂ at 0.4 Å, P₂ at 0.8 Å, P₂ at 2.4 Å", "on_the_relaxed_bare_face": "each element's outermost atom lies at a depth of 0.0 Å for P and 0.3 Å for Fe", "hse06_gap_eV": 1.61, "r2scan_rvv10_gap_without_spin_orbit_coupling_eV": 0.68, "spin_orbit_coupling_included": false, "bare_ionisation_energy_eV": 5.75, "bare_electron_affinity_eV": 4.14}, "film": {"formula": "PbTiO3", "space_group": "P4mm", "lattice_lengths_A": [3.895, 3.895, 4.133], "face": "(100)", "cells_in_the_ending": 1, "outer_planes_before_relaxing": "TiO₂, PbO at 1.9 Å", "on_the_relaxed_bare_face": "each element's outermost atom lies at a depth of 0.0 Å for O, 0.1 Å for Ti and 1.8 Å for Pb", "note": "The lattice lengths are the unstrained crystal's, and the bare levels the strained film's.", "hse06_gap_eV": 2.86, "r2scan_rvv10_gap_without_spin_orbit_coupling_eV": 2.0, "spin_orbit_coupling_included": true, "bare_ionisation_energy_eV": 6.18, "bare_electron_affinity_eV": 3.32}, "fit": "2 cells of PbTiO₃(100) on 1 of FeP₂(101), with [01-1] along [10-1], in 31.6 Å² and 110 atoms; the film is strained by +2.0% and −3.9% in the plane and +0.8% along its normal", "values": {"valence_offset_eV": -1.13, "conduction_offset_eV": 0.11, "work_of_separation_J_per_m2": 1.75, "shortest_distance_across_A": 1.68, "interface_dipole_eV": -0.7, "alignment": "between types I and II, as the two conduction edges are nearly level"}, "standard_errors": {"valence_offset_eV": 0.05, "conduction_offset_eV": 0.05, "interface_dipole_eV": 0.05}, "definitions": {"valence_offset_eV": "The film's valence edge less the substrate's.", "conduction_offset_eV": "The film's conduction edge less the substrate's.", "work_of_separation_J_per_m2": "The energy to part the interface into two relaxed slabs, with the film still strained.", "shortest_distance_across_A": "The shortest distance between an atom of the substrate and one of the film.", "interface_dipole_eV": "How far joining raises the film's levels against the substrate's, from where a common vacuum level puts them.", "standard_errors": "Rough allowances for tied endings, a field in a slab, charge in r²SCAN's bands or a semimetal's gap on the k-mesh. They aren't statistical, and leave out the method's own error."}, "search": ["the learned potential PET-MAD, with D3's dispersion, relaxed 64 placings of 2 pairs of endings, and has a work of separation of 1.85 J/m² for this one", "FeP₂ ends, before relaxing and in one cell of its face, in P₂, Fe₂ at 0.4 Å, P₂ at 0.8 Å, P₂ at 2.4 Å", "PbTiO₃ ends, before relaxing and in one cell of its face, in TiO₂, PbO at 1.9 Å"], "other_endings": ["in the same DFT with PbTiO₃ ending in PbO, TiO₂ at 1.9 Å, which ranks 0.76 J/m² behind: valence offset −1.90 eV, conduction offset −0.66 eV, dipole −2.47 eV and work of separation 0.98 J/m², with a bare ionisation energy of 5.19 eV for PbTiO₃ and O–P nearest across (its joined cell's furthest atom, of Pb, moved 0.49 Å; less sure, for a field in a slab, charge in r²SCAN's own bands and states deep in a bare slab's gap)"], "bonding": "shortest distance across 1.68 Å (O–P, the film's atom first); contacts within 1.17 times their covalent radii and 0.7 Å of both atoms' shortest: O–P 3.2 per nm² at 1.68 Å, O–Fe 6.3 per nm² at 1.97–2.09 Å, Ti–P 6.3 per nm² at 2.41–2.67 Å", "structure": {"cell_A": [[5.616, 0.0, 0.0], [0.0, 5.621, 0.0], [0.0, 0.0, 56.0]], "symbols": "P P Fe Fe P P P P Fe Fe P P P P Fe Fe P P P P Fe Fe P P P P Fe Fe P P P P Fe Fe P P P P Fe Fe P P P P Fe Fe P P P P Fe Fe P P P P Fe Fe P P Pb O Ti O O Pb O Ti O O Pb O Ti O O Pb O Ti O O Pb O Ti O O Pb O Ti O O Pb O Ti O O Pb O Ti O O Pb O Ti O O Pb O Ti O O", "substrate_atoms": 60, "positions_from_the_learned_potential_A": [[5.4, 3.59, 7.37], [2.59, 4.85, 7.37], [0.58, 5.57, 7.71], [3.39, 2.87, 7.71], [1.34, 2.06, 7.85], [4.14, 0.76, 7.85], [4.11, 3.54, 9.61], [1.31, 4.9, 9.61], [4.84, 0.01, 10.02], [2.03, 2.8, 10.02], [5.6, 2.06, 10.4], [2.79, 0.75, 10.4], [2.81, 3.55, 11.95], [5.62, 4.89, 11.95], [3.54, 0.0, 12.36], [0.74, 2.81, 12.36], [4.28, 2.08, 12.76], [1.47, 0.73, 12.76], [1.5, 3.55, 14.33], [4.31, 4.89, 14.33], [2.24, 0.0, 14.73], [5.04, 2.81, 14.73], [2.97, 2.08, 15.14], [0.16, 0.73, 15.14], [0.19, 3.55, 16.7], [3.0, 4.89, 16.7], [0.93, 0.0, 17.11], [3.73, 2.81, 17.11], [1.66, 2.08, 17.51], [4.47, 0.73, 17.51], [4.5, 3.55, 19.08], [1.69, 4.89, 19.08], [5.23, 0.0, 19.48], [2.43, 2.81, 19.48], [0.35, 2.08, 19.89], [3.16, 0.73, 19.89], [3.19, 3.55, 21.45], [0.38, 4.89, 21.45], [3.93, 0.0, 21.86], [1.12, 2.81, 21.86], [4.66, 2.08, 22.26], [1.85, 0.73, 22.26], [1.88, 3.55, 23.82], [4.69, 4.89, 23.82], [2.62, 0.0, 24.23], [5.42, 2.81, 24.23], [3.36, 2.08, 24.62], [0.56, 0.73, 24.6], [0.6, 3.55, 26.19], [3.41, 4.87, 26.14], [1.33, 5.61, 26.59], [4.15, 2.82, 26.58], [2.09, 2.09, 26.96], [4.88, 0.72, 26.97], [4.95, 3.53, 28.55], [2.13, 4.81, 28.53], [0.12, 5.59, 29.07], [2.9, 2.75, 28.95], [0.82, 2.06, 29.36], [3.66, 0.68, 28.84], [4.52, 4.6, 48.59], [4.38, 1.24, 48.63], [4.45, 1.51, 46.78], [0.25, 2.66, 46.75], [2.96, 2.66, 46.76], [4.48, 4.47, 44.73], [4.4, 1.24, 44.76], [4.45, 1.52, 42.82], [0.22, 2.67, 42.82], [2.97, 2.67, 42.82], [4.52, 4.46, 40.86], [4.38, 1.25, 40.86], [4.45, 1.52, 38.89], [0.22, 2.67, 38.9], [2.97, 2.67, 38.9], [4.52, 4.46, 36.93], [4.38, 1.25, 36.94], [4.44, 1.51, 35.0], [0.22, 2.69, 35.02], [3.0, 2.7, 34.98], [4.46, 4.39, 33.05], [4.54, 1.34, 33.03], [4.32, 1.39, 31.11], [0.45, 2.5, 30.95], [3.16, 2.87, 31.0], [1.71, 1.79, 48.59], [1.57, 4.05, 48.63], [1.65, 4.32, 46.78], [3.06, 5.47, 46.75], [0.15, 5.47, 46.76], [1.67, 1.66, 44.73], [1.59, 4.05, 44.76], [1.65, 4.33, 42.82], [3.02, 5.48, 42.82], [0.16, 5.48, 42.82], [1.72, 1.65, 40.86], [1.57, 4.06, 40.86], [1.65, 4.33, 38.89], [3.02, 5.48, 38.9], [0.16, 5.48, 38.9], [1.72, 1.65, 36.93], [1.57, 4.06, 36.94], [1.63, 4.31, 34.99], [3.02, 5.51, 34.92], [0.18, 5.5, 34.98], [1.56, 1.57, 33.09], [1.51, 4.02, 33.02], [1.69, 4.33, 31.09], [2.94, 0.03, 31.37], [0.1, 5.37, 31.04]], "relaxed_positions_A": [[5.4, 3.59, 7.37], [2.59, 4.85, 7.37], [0.58, 5.57, 7.71], [3.39, 2.87, 7.71], [1.34, 2.06, 7.85], [4.14, 0.76, 7.85], [4.11, 3.54, 9.61], [1.31, 4.9, 9.61], [4.84, 0.01, 10.02], [2.03, 2.8, 10.02], [5.6, 2.06, 10.4], [2.79, 0.75, 10.4], [2.81, 3.55, 11.95], [5.62, 4.89, 11.95], [3.54, 0.0, 12.36], [0.74, 2.81, 12.36], [4.28, 2.08, 12.76], [1.47, 0.73, 12.76], [1.5, 3.55, 14.33], [4.31, 4.89, 14.33], [2.24, 0.0, 14.73], [5.04, 2.81, 14.73], [2.97, 2.08, 15.14], [0.16, 0.73, 15.14], [0.19, 3.55, 16.7], [3.0, 4.89, 16.7], [0.93, 0.0, 17.11], [3.73, 2.81, 17.11], [1.66, 2.08, 17.51], [4.47, 0.73, 17.51], [4.5, 3.55, 19.08], [1.69, 4.89, 19.08], [5.23, 0.0, 19.48], [2.43, 2.81, 19.48], [0.35, 2.08, 19.89], [3.16, 0.73, 19.89], [3.19, 3.55, 21.45], [0.38, 4.89, 21.45], [3.93, 0.0, 21.86], [1.12, 2.81, 21.86], [4.66, 2.08, 22.26], [1.85, 0.73, 22.26], [1.88, 3.55, 23.82], [4.69, 4.89, 23.82], [2.62, 0.0, 24.23], [5.42, 2.81, 24.23], [3.36, 2.07, 24.63], [0.55, 0.74, 24.63], [0.56, 3.56, 26.2], [3.37, 4.88, 26.18], [1.3, 5.61, 26.59], [4.12, 2.84, 26.62], [2.05, 2.09, 27.0], [4.82, 0.73, 27.05], [4.91, 3.5, 28.62], [2.06, 4.81, 28.56], [0.11, 5.55, 29.19], [2.84, 2.76, 29.0], [0.77, 2.03, 29.44], [3.61, 0.66, 28.91], [4.44, 4.56, 48.65], [4.3, 1.2, 48.7], [4.38, 1.47, 46.85], [0.18, 2.62, 46.82], [2.88, 2.62, 46.83], [4.4, 4.43, 44.8], [4.32, 1.2, 44.83], [4.38, 1.48, 42.88], [0.14, 2.63, 42.89], [2.89, 2.63, 42.89], [4.45, 4.42, 40.92], [4.3, 1.21, 40.93], [4.38, 1.48, 38.96], [0.14, 2.63, 38.96], [2.89, 2.63, 38.96], [4.45, 4.42, 37.0], [4.3, 1.21, 37.0], [4.37, 1.48, 35.04], [0.14, 2.65, 35.09], [2.91, 2.66, 35.05], [4.39, 4.33, 33.08], [4.44, 1.31, 33.1], [4.26, 1.33, 31.14], [0.4, 2.5, 31.01], [3.1, 2.84, 31.07], [1.63, 1.75, 48.65], [1.49, 4.01, 48.7], [1.57, 4.28, 46.85], [2.98, 5.43, 46.82], [0.07, 5.43, 46.83], [1.59, 1.62, 44.8], [1.51, 4.01, 44.83], [1.57, 4.29, 42.88], [2.95, 5.44, 42.89], [0.09, 5.44, 42.89], [1.64, 1.61, 40.92], [1.49, 4.02, 40.93], [1.57, 4.29, 38.96], [2.95, 5.44, 38.96], [0.09, 5.44, 38.96], [1.64, 1.61, 37.0], [1.49, 4.02, 37.0], [1.55, 4.27, 35.03], [2.94, 5.47, 34.97], [0.11, 5.46, 35.05], [1.5, 1.51, 33.15], [1.43, 3.98, 33.08], [1.63, 4.28, 31.14], [2.86, -0.01, 31.43], [0.03, 5.37, 31.15]], "largest_force_eV_per_A": 0.055}, "notes_on_the_results": {"warnings": ["The slab of FeP₂ carries a field, by which its levels are put 0.34 eV lower at the interface than in its middle. The values are less sure for that.", "Alone, the slab of FeP₂ has states deep in its gap, as a face that isn't fully reconstructed does. Its bare levels, the dipole and the work may therefore be far from a real surface's, and so may the line-up where the crystals hardly bond.", "The joined cell has next to no gap in r²SCAN, so the offsets depend on how the states there are filled."]}, "run_times": ["structure search with the learned potential PET-MAD and D3 (110 atoms): 423 s on 16 vCPUs (AMD EPYC).", "r²SCAN+rVV10 potentials and edges of a bulk crystal in our DFT code, 2 runs (5 to 6 atoms): 4 to 7 s each on 16 vCPUs (AMD EPYC).", "HSE06 band edges of a bulk crystal in our DFT code, 2 runs (5 to 6 atoms): 6 to 10 s each on 16 vCPUs (AMD EPYC).", "r²SCAN+rVV10 relaxation of a slab in our DFT code, 5 runs (50 to 110 atoms): 26 to 534 s each on 16 vCPUs (AMD EPYC, Intel Xeon).", "r²SCAN+rVV10 single point of a slab in our DFT code, 5 runs (50 to 110 atoms): 15 to 154 s each on 16 vCPUs (AMD EPYC)."]}